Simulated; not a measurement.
{"title": "Ordered monolayers of R–OH (R = butyl) on bare Ru(0001)", "method": "Plane-wave PAW DFT in VASP 6.6.1, at 0 K with no vibrations. rev-vdW-DF2 relaxed the structures, and r²SCAN+rVV10, optB88-vdW and BEEF-vdW are single points on those. The three vdW-DFs use VASP's recommended PAW datasets at 500 eV, and r²SCAN+rVV10 harder ones at 600 eV. The single points have real-space projectors, a dipole correction and on a metal a finer mesh of k-points than the relaxations. Smearing is Gaussian, of 0.15 eV on a metal and otherwise 0.03, and energies are extrapolated to none. At each density, rigid molecules with extended chains were packed from random starts, the learned potential PET-MAD-S with D3 relaxed and varied the best of those, and DFT relaxed the lowest few. The free molecule is the lowest of up to four conformers, with its chain extended.", "known_errors": "This kind of calculation missed our marks against measured monolayers, each of which was compared at its measured density, or else at the one with the lowest energy per molecule. For 33 layers the change of work function was off by 0.5 to 0.6 eV (69 to 87%, by the functional), mostly too negative, which is about as poor as guessing one value. Only 8 of those were measured from a clean face, and there rev-vdW-DF2 was off by 0.4 eV (56%). The tilts of 22 were off by 23° (109%), mostly too large. The thicknesses of 13 were off by 18%, and the densities of 18 by 19%, both mostly too small. The energies are unchecked. A second, harder search of 55 random layers found a packing over 0.1 eV lower for 3 of them, by up to 0.3 eV (16%). It moved their changes of work function, which depend strongly on the packing, by about 0.14 eV (12%) on average, and by up to 1.6 eV. Finer k-points moved 16 layers' energies by at most 0.02 eV (0.3% on average). The layer is a perfect crystal with at most three molecules in its cell, on a flat face. So small a cell can space the heads unevenly, which overstates a layer's crowding. A real layer has disordered chains, domains and pinholes, and may rebuild the face, as thiolates do on Cu, Ag and Au by binding adatoms. The search started from the stated form of the head, with acidic protons free to move, so another form may be lower. No barrier to forming the layer, or to its falling apart, was calculated. The energies leave out the entropy that a gas loses on binding, and any solvent, so they don't by themselves say which density forms. ", "face": {"name": "bare Ru(0001)", "made": "The slab was cut from the bulk crystal, with 4 atomic layers. The lowest 2 are held at the bulk's places. It keeps the lattice constants of r²SCAN+rVV10, and was relaxed again in each layer's own cell."}, "molecule": {"formula": "C₄H₁₀O", "smiles": "OCCCC", "R": "butyl"}, "equation": "R–OH → RO* + ½ H₂", "notation": "* marks what is on the face, and a negative energy is downhill from the clean face and the gas. A tilt is from the face's normal, and the thickness runs from the clean face's highest atom to each molecule's highest, both other than H, and is averaged over the cell's molecules. The change of work function is that of the vacuum level over the face, against that under the slab.", "layers": [{"molecules_per_nm²": 5.29, "area_per_molecule_Å²": 18.9, "molecules_in_the_cell": 1, "k_points": "10×10", "energy_of_the_equation_per_molecule_eV": {"rev-vdW-DF2": -1.0, "r²SCAN+rVV10": -1.08, "optB88-vdW": -1.16, "BEEF-vdW": -0.61}, "energy_per_area_in_rev-vdW-DF2_eV_per_nm²": -5.3, "change_of_work_function_eV": {"rev-vdW-DF2": -2.23, "r²SCAN+rVV10": -2.16, "optB88-vdW": -2.19, "BEEF-vdW": -2.04}, "work_function_of_the_clean_slab_eV": {"rev-vdW-DF2": 5.33, "r²SCAN+rVV10": 5.16, "optB88-vdW": 5.32, "BEEF-vdW": 5.23}, "tilt_of_each_tail_degrees": [32], "thickness_Å": 6.1, "gauche_bonds_within_the_cell's_tails": 0, "each_molecule's_bonds_to_the_face_Å": ["O–Ru 2.16, O–Ru 2.17, O–Ru 2.21"], "packings_relaxed_with_the_potential": 49, "DFT's_other_packings_above_it_eV_per_molecule": [0.0, 0.35]}, {"molecules_per_nm²": 4.54, "area_per_molecule_Å²": 22.0, "molecules_in_the_cell": 2, "k_points": "5×9", "energy_of_the_equation_per_molecule_eV": {"rev-vdW-DF2": -1.02, "r²SCAN+rVV10": -1.11, "optB88-vdW": -1.16, "BEEF-vdW": -0.63}, "energy_per_area_in_rev-vdW-DF2_eV_per_nm²": -4.6, "change_of_work_function_eV": {"rev-vdW-DF2": -1.79, "r²SCAN+rVV10": -1.74, "optB88-vdW": -1.74, "BEEF-vdW": -1.6}, "work_function_of_the_clean_slab_eV": {"rev-vdW-DF2": 5.33, "r²SCAN+rVV10": 5.16, "optB88-vdW": 5.32, "BEEF-vdW": 5.23}, "tilt_of_each_tail_degrees": [40, 40], "thickness_Å": 5.7, "gauche_bonds_within_the_cell's_tails": 0, "each_molecule's_bonds_to_the_face_Å": ["O–Ru 2.15, O–Ru 2.17, O–Ru 2.19", "O–Ru 2.15, O–Ru 2.16"], "packings_relaxed_with_the_potential": 77, "DFT's_other_packings_above_it_eV_per_molecule": [0.03, 0.05]}, {"molecules_per_nm²": 3.97, "area_per_molecule_Å²": 25.2, "molecules_in_the_cell": 1, "k_points": "8×9", "energy_of_the_equation_per_molecule_eV": {"rev-vdW-DF2": -1.05, "r²SCAN+rVV10": -1.13, "optB88-vdW": -1.19, "BEEF-vdW": -0.73}, "energy_per_area_in_rev-vdW-DF2_eV_per_nm²": -4.2, "change_of_work_function_eV": {"rev-vdW-DF2": -1.96, "r²SCAN+rVV10": -1.92, "optB88-vdW": -1.92, "BEEF-vdW": -1.78}, "work_function_of_the_clean_slab_eV": {"rev-vdW-DF2": 5.36, "r²SCAN+rVV10": 5.17, "optB88-vdW": 5.32, "BEEF-vdW": 5.23}, "tilt_of_each_tail_degrees": [43], "thickness_Å": 5.6, "gauche_bonds_within_the_cell's_tails": 0, "each_molecule's_bonds_to_the_face_Å": ["O–Ru 2.17, O–Ru 2.17, O–Ru 2.19"], "packings_relaxed_with_the_potential": 54, "DFT's_other_packings_above_it_eV_per_molecule": [0.01, 0.15]}], "between_the_densities": {"molecules_per_nm²_with_the_lowest_energy_per_molecule": {"rev-vdW-DF2": 3.97, "r²SCAN+rVV10": 3.97, "optB88-vdW": 3.97, "BEEF-vdW": 3.97}, "one_density_is_within_0.05_eV_of_the_lowest_in_every_method": true, "energy_of_each_added_molecule_eV": {"from 3.97 to 4.54 per nm²": {"rev-vdW-DF2": -0.8, "r²SCAN+rVV10": -1.0, "optB88-vdW": -1.0, "BEEF-vdW": 0.0}, "from 4.54 to 5.29 per nm²": {"rev-vdW-DF2": -0.9, "r²SCAN+rVV10": -0.9, "optB88-vdW": -1.1, "BEEF-vdW": -0.4}}, "note": "An added molecule's energy is a small difference between two layers, which magnifies their errors several times."}, "structure_of_one_layer": {"molecules_per_nm²": 4.54, "cell_Å": [[-9.44, 2.336, 0.0], [0.0, -4.671, 0.0], [0.0, 0.0, 30.0]], "atoms_Å": ["Ru -6.74 -0.78 1.00 held", "Ru -5.39 -1.56 3.13 held", "Ru -6.75 -0.78 5.26", "Ru -5.41 -1.57 7.35", "Ru -8.09 1.56 1.00 held", "Ru -6.74 0.78 3.13 held", "Ru -8.11 1.55 5.27", "Ru -6.73 0.81 7.34", "Ru -4.05 -0.78 1.00 held", "Ru -2.70 -1.56 3.13 held", "Ru -4.05 -0.77 5.28", "Ru -2.75 -1.54 7.31", "Ru -5.39 -3.11 1.00 held", "Ru -4.05 0.78 3.13 held", "Ru -5.38 -3.12 5.26", "Ru -4.03 0.77 7.33", "Ru -1.35 -0.78 1.00 held", "Ru 0.00 -1.56 3.13 held", "Ru -1.34 -0.78 5.28", "Ru -0.04 -1.62 7.38", "Ru -2.70 -3.11 1.00 held", "Ru -1.35 -3.89 3.13 held", "Ru -2.71 -3.13 5.27", "Ru -1.34 -3.86 7.38", "Ru 0.00 -3.11 1.00 held", "Ru -8.09 -1.56 3.13 held", "Ru -0.00 -3.12 5.27", "Ru -8.06 -1.58 7.32", "O -6.72 -2.33 8.88", "C -6.60 -2.37 10.31", "C -7.85 -2.96 10.94", "C -7.70 -3.12 12.46", "C -8.95 -3.70 13.12", "H -6.43 -1.33 10.66", "H -5.71 -2.98 10.55", "H -8.71 -2.30 10.69", "H -8.06 -3.94 10.47", "H -6.84 -3.77 12.67", "H -7.47 -2.14 12.91", "H -9.82 -3.04 12.98", "H -8.81 -3.85 14.20", "H -9.21 -4.68 12.68", "O -0.67 -2.74 9.10", "C -1.61 -2.16 10.01", "C -2.23 -3.21 10.93", "C -3.10 -2.56 12.00", "C -3.77 -3.59 12.92", "H -2.45 -1.63 9.47", "H -1.09 -1.38 10.59", "H -2.82 -3.91 10.31", "H -1.41 -3.79 11.40", "H -2.49 -1.87 12.61", "H -3.87 -1.94 11.51", "H -4.40 -4.29 12.34", "H -4.41 -3.10 13.67", "H -3.02 -4.19 13.45"]}, "run_times": ["rev-vdW-DF2 relaxation of a molecule in VASP, with the learned potential PET-MAD-S choosing the steps, 2 runs (15 atoms): 256 to 331 s each on 32 vCPUs (AMD EPYC).", "single points of a molecule in VASP, in rev-vdW-DF2, optB88-vdW, BEEF-vdW (15 atoms): 272 s on 32 vCPUs (AMD EPYC).", "single points of a molecule in VASP, in r²SCAN+rVV10 (15 atoms): 201 s on 32 vCPUs (AMD EPYC).", "rev-vdW-DF2 relaxation of a molecule in VASP, with the learned potential PET-MAD-S choosing the steps (2 atoms): 160 s on 8 vCPUs (AMD EPYC).", "single points of a molecule in VASP, in rev-vdW-DF2, optB88-vdW, BEEF-vdW (2 atoms): 206 s on 8 vCPUs (AMD EPYC).", "single points of a molecule in VASP, in r²SCAN+rVV10 (2 atoms): 183 s on 8 vCPUs (AMD EPYC).", "search over packings with the learned potential PET-MAD-S and D3, 2 runs (26 to 30 atoms): 106 to 166 s each on 16 vCPUs (AMD EPYC, Intel Xeon).", "rev-vdW-DF2 relaxation in VASP, with the learned potential PET-MAD-S choosing the steps, 15 runs (12 to 30 atoms): 519 to 4,110 s each on 16 vCPUs (AMD EPYC, Intel Xeon).", "single points in VASP, in rev-vdW-DF2, optB88-vdW, BEEF-vdW, 8 runs (12 to 30 atoms): 1,623 to 5,524 s each on 16 vCPUs (AMD EPYC, Intel Xeon).", "single points in VASP, in r²SCAN+rVV10, 6 runs (12 to 56 atoms): 1,599 to 6,223 s each on 32 vCPUs (AMD EPYC, Intel Xeon).", "single points in VASP, in rev-vdW-DF2, with spin, 2 runs (26 to 30 atoms): 487 to 963 s each on 16 vCPUs (AMD EPYC, Intel Xeon).", "search over packings with the learned potential PET-MAD-S and D3 (56 atoms): 223 s on 32 vCPUs (Intel Xeon).", "rev-vdW-DF2 relaxation in VASP, with the learned potential PET-MAD-S choosing the steps, 3 runs (56 atoms): 1,757 to 1,933 s each on 32 vCPUs (AMD EPYC).", "single points in VASP, in rev-vdW-DF2, optB88-vdW, BEEF-vdW, 2 runs (56 atoms): 3,315 to 3,525 s each on 32 vCPUs (AMD EPYC).", "single points in VASP, in rev-vdW-DF2, with spin (56 atoms): 1,303 s on 32 vCPUs (Intel Xeon)."]}